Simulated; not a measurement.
{"property": "local vibrational modes of a defect", "host": "monoclinic HfO₂", "formula": "HfO2", "defect": "Sc on a site of Hf paired with an interstitial H", "symbol": "Sc_Hf–H_i", "charge": "0", "space_group_of_the_host": "P2_1/c", "series": ["Local modes of an interstitial H paired with another defect, in monoclinic HfO₂", "Local modes of Sc_Hf–H_i in monoclinic HfO₂, by charge", "Local modes of Sc_Hf–H_i(0) across hosts"], "method": "Every value is calculated by DFT, and not measured, in the plane-wave PAW program VASP 6.6.1, and is in the meta-GGA r²SCAN unless it's under another method's name. The cell has 96 sites, on the lattice of r²SCAN in our DFT code, with one mean-value k-point, a cutoff of 500 eV and the PAW files H_GW, Hf_sv_GW, O_GW_new and Sc_sv_GW. Each run began with a rough one in PBEsol. The form and spin that it starts from were the lowest at this charge in HSE06, in a search of many sites, shapes and spins in our DFT code, on an earlier build, in which this charge is stable for some Fermi levels. That leaves out states whose carrier spreads into the host's bands. Such a search misses a lower form in about 4% of cases. r²SCAN relaxed that start, and moved the light atom (H#1) by ±0.02 Å along three axes. The other force constants began as the perfect supercell's in r²SCAN, with guessed springs for new bonds. Those that a local mode needs were then calculated, by further moves along it, until at least 95% of it lay along calculated moves. That analysis is by our own code. To compare methods, the screened hybrid HSE06 and the GGAs PBEsol and RPBE were each set to relax the defect in that cell, and to move it there along the highest of those modes, up to three (only the highest of a degenerate set), allowing for a small change in their shape. All keep that one lattice. Each method's own would change its values. A stretch's anharmonic levels solve Schrödinger's equation on r²SCAN's curve along that mode alone. That leaves out its coupling to bends, rotation and the neighbours' own motion, which matters most for H between two atoms or in a strong hydrogen bond. There is no dispersion term, spin–orbit coupling, temperature or zero-point expansion of the lattice.", "lab_check": "For modes of H, r²SCAN passed a check against 43 measured lines, mostly stretches, in Si, Ge, III–V and II–VI compounds and oxides. Taking the anharmonic fundamental where one is given, it was 3.3% off on average and 12% at worst, and its changes between defects in one host were 15% off, with the right sign in all 61 that were over 3%. Ten of those stretches have only a harmonic value, which was 5% too high on average. With the same anharmonic shifts, HSE06 was about 4% off (mostly too high), PBEsol 6% (mostly too low) and RPBE 3%. Over both H and heavier atoms, 45 isotope shifts were 4.6% off. Most of the measured lines were read in abstracts, reviews and tables, and no mode in a gap of the host's bands was among them.", "known_error": "In 95 defects in oxides, nitrides and other crystals with wide gaps, a cell of about twice this size changed local modes by 0.5% on average and 2.6% at most, but for one that relaxed otherwise. A 2×2×2 k-mesh changed those of about 120 defects by 0.2% on average and 3% at most. Harder PAW files at 950 eV changed 115 defects' modes by 0.5% on average and 7% at most. Moving every atom changed three defects' by at most 0.2%. A mode near a band's edge can count as local in one cell and not in another, and one can be missed if it's weakly localised, above all in a gap, or if it lies mostly on a displaced neighbour. Under 1,000 cm⁻¹ HSE06's values, which come from its forces, are now and then rough. ", "definitions": "A local mode here lies outside the perfect crystal's phonon bands (over 1% above their top, or in a gap and 2.5% clear of them), and has at least 30% of its kinetic energy on the light atoms and their neighbours. The defect's other atoms may have modes of their own, which are given apart, and only where they were calculated and lie over 2% above the bands. The point group is that of the atoms within about 3 Å of the defect, to 0.05 Å. Modes that it makes degenerate are given as one, at their mean, since the cell's shape and its k-points can split them, and can lower the point group too. Wavenumbers are harmonic unless they're called anharmonic, and are for each element's commonest isotope. Whether a mode shows in infrared absorption or Raman scattering isn't calculated. A light atom's force constants and own wavenumbers are with every other atom held, along its three principal axes, and aren't lines of a spectrum. Its quartiles are those of the wavenumbers among which its kinetic energy along that axis is shared once all atoms move. Inside the host's bands these are rough, since they rest mostly on the perfect crystal's force constants, and are no sharp lines. A small v is a vacancy.", "structure_in_r²SCAN": {"shape": "One H lies between the sites, with 1 O at 0.98 Å. One Sc lies on a 7-fold site of Hf, with 7 O at 2.10 to 2.20 Å and 1 H at 2.24 Å. Those two atoms are 2.24 Å apart.", "point_group": "C1", "atoms_Å": {"H#1": "0.000 0.000 0.000", "O#2": "0.231 0.809 -0.512", "Sc#3": "2.195 -0.149 -0.406", "O#4": "0.828 -1.575 0.343"}, "largest_force_left_eV/Å": 0.004}, "electrons_in_r²SCAN": {"net_spin_μB": 0, "least_gap_within_one_spin_at_the_k_point_eV": 4.78, "energies_of_other_net_spins_above_it_unrelaxed_eV": {"2 μB": 4.79}}, "top_of_the_host's_phonon_bands_in_r²SCAN": "820 cm⁻¹, from the force constants of a perfect cell of 144 sites. Those lack the long-range field of the longest longitudinal optical waves, which may lie higher, or in a gap. Without that field a gap among the optical bands can also close, and a mode in it then isn't listed.", "local_modes": [{"r²SCAN_wavenumber_cm⁻¹": 3351, "degeneracy": 1, "lies": "309% above the host's phonon bands", "motion": "It mainly stretches O#2–H#1.", "shares_of_its_kinetic_energy": {"H#1": 0.94, "O#2": 0.06}, "moves_for_a_longest_of_1": {"H#1": "-0.29 -0.79 0.54", "O#2": "0.02 0.05 -0.03"}, "changes_of_bonds_with_those_moves": {"H#1–O#2": 1.06, "H#1–Sc#3": 0.33}, "isotopes_in_r²SCAN": [{"change": "D in place of H at H#1", "wavenumber_cm⁻¹": 2439, "shift_cm⁻¹": -912.4, "ratio_of_H's_to_D's": 1.374}, {"change": "¹⁸O in place of ¹⁶O at O#2", "wavenumber_cm⁻¹": 3340, "shift_cm⁻¹": -10.7}], "anharmonic_in_r²SCAN": {"fundamental_cm⁻¹": "not given, as the stretch pulls on the neighbours too hard for one coordinate to describe it, which makes its harmonic value rough too", "change_in_O#2–H#1_in_Å_and_energy_in_eV": ["-0.262 2.865", "-0.131 0.478", "0.000 0.000", "0.131 0.243", "0.262 0.713", "0.392 1.189", "0.523 1.591"]}, "by_method_cm⁻¹": {"r²SCAN": 3351, "HSE06": 3425, "PBEsol": 3015, "RPBE": 3280}, "methods'_range_as_%_of_their_mean": 12.6}, {"r²SCAN_wavenumber_cm⁻¹": 968, "degeneracy": 1, "lies": "18% above the host's phonon bands", "motion": "H#1 moves across its bond to O#2: a bend, or wag.", "shares_of_its_kinetic_energy": {"H#1": 0.89, "O#2": 0.05}, "moves_for_a_longest_of_1": {"H#1": "-0.87 0.43 0.22", "O#2": "0.03 -0.05 0.00"}, "changes_of_bonds_with_those_moves": {"H#1–Sc#3": 0.94}, "isotopes_in_r²SCAN": [{"change": "D in place of H at H#1", "no_value": "It then mixes with other modes, or no longer counts as local."}, {"change": "¹⁸O in place of ¹⁶O at O#2", "wavenumber_cm⁻¹": 966, "shift_cm⁻¹": -2.4}], "by_method_cm⁻¹": {"r²SCAN": 968, "HSE06": 1003, "PBEsol": 988, "RPBE": 929}, "methods'_range_as_%_of_their_mean": 7.6}, {"r²SCAN_wavenumber_cm⁻¹": 858, "degeneracy": 1, "lies": "5% above the host's phonon bands, but so near them that the longest longitudinal optical waves, which the cell lacks, may reach it", "motion": "H#1 moves across its bond to O#2: a bend, or wag.", "shares_of_its_kinetic_energy": {"H#1": 0.85, "O#2": 0.06}, "moves_for_a_longest_of_1": {"H#1": "-0.43 -0.39 -0.82", "O#2": "0.01 0.04 0.05"}, "changes_of_bonds_with_those_moves": {"H#1–Sc#3": 0.25}, "isotopes_in_r²SCAN": [{"change": "D in place of H at H#1", "no_value": "It then mixes with other modes, or no longer counts as local."}, {"change": "¹⁸O in place of ¹⁶O at O#2", "wavenumber_cm⁻¹": 855, "shift_cm⁻¹": -2.7}], "by_method_cm⁻¹": {"r²SCAN": 858, "HSE06": 884, "PBEsol": 893, "RPBE": 846}, "methods'_range_as_%_of_their_mean": 5.4}], "light_atoms_in_r²SCAN": [{"atom": "H#1", "neighbours_Å": {"O#2": 0.985, "Sc#3": 2.237}, "angle_between_them_°": 74, "nearest_N_O_or_F_that_it_faces": "O#4, at 1.81 Å from it and 2.60 Å from O#2, with an angle of 135° at the H", "principal_axes": [{"axis": "-0.30 -0.79 0.54", "force_constant_eV/Å²": 39.2, "own_wavenumber_cm⁻¹": 3254, "quartiles_cm⁻¹": [3350, 3350, 3350]}, {"axis": "-0.88 0.44 0.16", "force_constant_eV/Å²": 3.21, "own_wavenumber_cm⁻¹": 931, "quartiles_cm⁻¹": [970, 970, 970]}, {"axis": "0.37 0.43 0.83", "force_constant_eV/Å²": 2.52, "own_wavenumber_cm⁻¹": 824, "quartiles_cm⁻¹": [860, 860, 860]}], "harmonic_zero_point_energy_saved_by_D_meV": 89}], "bonds_by_method_Å": {"H#1–O#2": {"r²SCAN": 0.985, "HSE06": 0.981, "PBEsol": 1.011, "RPBE": 0.991}, "H#1···O#4": {"r²SCAN": 1.812, "HSE06": 1.808, "PBEsol": 1.71, "RPBE": 1.799}}, "host_crystal": {"primitive_cell_Å": ["5.1136 0.0000 -0.0068", "0.0000 5.1816 0.0000", "-0.8647 0.0000 5.2237"], "supercell_matrices": {"96 sites": [[0, 0, -2], [2, 0, 1], [-1, -2, 0]]}}, "run_times": ["r²SCAN relaxation, force constants and local modes, in VASP, in the small cell (97 atoms): 3,308 s on 16 vCPUs (AMD EPYC).", "HSE06 relaxation and displacements, in VASP, in the small cell (97 atoms): 4,641 s on 32 vCPUs (AMD EPYC).", "PBEsol relaxation and displacements, in VASP, in the small cell (97 atoms): 1,146 s on 16 vCPUs (Intel Xeon).", "RPBE relaxation and displacements, in VASP, in the small cell (97 atoms): 1,424 s on 16 vCPUs (Intel Xeon).", "r²SCAN single point at another spin, in VASP, in the small cell (97 atoms): 302 s on 32 vCPUs (AMD EPYC)."]}